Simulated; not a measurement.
{"series": "Selective deposition: HfCl₄ [hafnium tetrachloride] on a layer of each inhibitor on Cu₂O(100) with 5.6 bridging OH per nm² (a model of copper's native oxide)", "what_changes": "the inhibitor", "about": "These values are gathered from the members' own records, and the series may have further members that aren't given here. A pair of members is compared in the methods that have both. The methods disagree on it if two put it in opposite orders, each by more than any stated margin, and it's otherwise too close to tell if one is within that margin. Signs are counted likewise. A percentage is null where the mean size is within the margin. Agreement between methods doesn't show that they're right.", "quantities": [{"quantity": "the whole precursor's adsorption energy on the full layer, in eV", "methods_and_checks": ["Plane-wave PAW DFT on slabs in the DFT code. Learned potentials proposed the structures, r²SCAN+rVV10 converged them, and any other method is a single point on those. Energies have no zero-point terms. Each member has the fastest of its searched reactions, by transition-state theory at 250 °C and 10 Pa, so the sort can change along the series. A product can fall back until its by-product leaves, or until a further step uses it up, which is assumed to take a second. An H atom that splits off an arriving molecule on a metal is assumed not to return. The layer is one packing in a small periodic cell, on an ideal slab, and a missing molecule repeats in every cell. A real layer has a range of gaps, and boundaries and dirt, and can spread aside to make room. A co-reactant can also change it, as by hydrolysing a silane's remaining ligands. So these numbers don't say whether a real film grows. No barrier in a layer has been checked against a measurement. Forty cases on layers were searched again, from another seed and with twice the effort. In r²SCAN+rVV10, 76 bound states moved by 0.06 eV on average (5% of the binding), and three were lower by 0.2 to 0.9 eV. 126 reactions' tops moved by 0.15 eV (13% of their mean distance from the gas's level): 12 were lower by 0.2 to 1.3 eV, and 14 higher by 0.2 to 1.0. So the fastest rate at 250 °C moved over a hundredfold on 17 of 75 faces. Both searches share their potentials and their rules for sites, and can miss the same path. These are calculated steps on ideal slabs, and no forecast of whether or where a film grows, even where the methods agree. A rule that we built on such steps called 22 of 50 published cases of selective deposition rightly (44%), where always saying “no selectivity” gets 25."], "members": [{"member": "AcOH [acetic acid]", "r²SCAN+rVV10": -1.84, "rev-vdW-DF2": -1.35, "optB88-vdW": -1.64, "HSE06-D3(BJ)": -1.96}, {"member": "BuPO₃H₂ [butylphosphonic acid]", "r²SCAN+rVV10": -0.32, "rev-vdW-DF2": -0.27, "optB88-vdW": -0.42, "HSE06-D3(BJ)": -0.37}, {"member": "BuSH [butanethiol]", "r²SCAN+rVV10": -0.33, "rev-vdW-DF2": -0.28, "optB88-vdW": -0.44, "HSE06-D3(BJ)": -0.39}, {"member": "EtOH [ethanol]", "r²SCAN+rVV10": -0.36, "rev-vdW-DF2": -0.3, "optB88-vdW": -0.46, "HSE06-D3(BJ)": -0.45}, {"member": "Hacac [acetylacetone (enol)]", "r²SCAN+rVV10": -0.33, "rev-vdW-DF2": -0.29, "optB88-vdW": -0.45, "HSE06-D3(BJ)": -0.44}, {"member": "SiMe₂(NMe₂)₂ [bis(dimethylamino)dimethylsilane]", "r²SCAN+rVV10": -1.78, "rev-vdW-DF2": -1.21, "optB88-vdW": -1.44, "HSE06-D3(BJ)": -1.69}, {"member": "SiMe₃(NMe₂) [(dimethylamino)trimethylsilane]", "r²SCAN+rVV10": -0.35, "rev-vdW-DF2": -0.32, "optB88-vdW": -0.49, "HSE06-D3(BJ)": -0.49}, {"member": "aniline", "r²SCAN+rVV10": -0.5, "rev-vdW-DF2": -0.35, "optB88-vdW": -0.54, "HSE06-D3(BJ)": -0.55}, {"member": "hexyne [3-hexyne]", "note": "It binds more strongly beyond a barrier to its entry.", "r²SCAN+rVV10": -1.5, "rev-vdW-DF2": -0.83, "optB88-vdW": -1.06, "HSE06-D3(BJ)": -1.39}], "agreement": {"margin": 0.1, "all methods": {"on_each_member's_sign": {"agree": 9, "disagree": 0}, "on_each_pair's_order": {"agree": 20, "disagree": 0, "too_close_to_tell": 16}}, "rev-vdW-DF2 against r²SCAN+rVV10": {"on_each_member's_sign": {"agree": 9, "disagree": 0}, "on_each_pair's_order": {"agree": 20, "disagree": 0, "too_close_to_tell": 16}, "mean_difference": 0.234, "mean_absolute_difference_as_percent_of_the_mean_size": 28.9, "mean_absolute_difference_in_changes_between_members_as_percent_of_their_mean_size": 39.7}, "optB88-vdW against r²SCAN+rVV10": {"on_each_member's_sign": {"agree": 9, "disagree": 0}, "on_each_pair's_order": {"agree": 21, "disagree": 0, "too_close_to_tell": 15}, "mean_difference": 0.0411, "mean_absolute_difference_as_percent_of_the_mean_size": 21.8, "mean_absolute_difference_in_changes_between_members_as_percent_of_their_mean_size": 33.9}, "HSE06-D3(BJ) against r²SCAN+rVV10": {"on_each_member's_sign": {"agree": 9, "disagree": 0}, "on_each_pair's_order": {"agree": 23, "disagree": 0, "too_close_to_tell": 13}, "mean_difference": -0.0467, "mean_absolute_difference_as_percent_of_the_mean_size": 11.2, "mean_absolute_difference_in_changes_between_members_as_percent_of_their_mean_size": 13.9}}}, {"quantity": "the whole precursor's adsorption energy on the layer with one molecule missing, in eV", "methods_and_checks": ["Plane-wave PAW DFT on slabs in the DFT code. Learned potentials proposed the structures, r²SCAN+rVV10 converged them, and any other method is a single point on those. Energies have no zero-point terms. Each member has the fastest of its searched reactions, by transition-state theory at 250 °C and 10 Pa, so the sort can change along the series. A product can fall back until its by-product leaves, or until a further step uses it up, which is assumed to take a second. An H atom that splits off an arriving molecule on a metal is assumed not to return. The layer is one packing in a small periodic cell, on an ideal slab, and a missing molecule repeats in every cell. A real layer has a range of gaps, and boundaries and dirt, and can spread aside to make room. A co-reactant can also change it, as by hydrolysing a silane's remaining ligands. So these numbers don't say whether a real film grows. No barrier in a layer has been checked against a measurement. Forty cases on layers were searched again, from another seed and with twice the effort. In r²SCAN+rVV10, 76 bound states moved by 0.06 eV on average (5% of the binding), and three were lower by 0.2 to 0.9 eV. 126 reactions' tops moved by 0.15 eV (13% of their mean distance from the gas's level): 12 were lower by 0.2 to 1.3 eV, and 14 higher by 0.2 to 1.0. So the fastest rate at 250 °C moved over a hundredfold on 17 of 75 faces. Both searches share their potentials and their rules for sites, and can miss the same path. These are calculated steps on ideal slabs, and no forecast of whether or where a film grows, even where the methods agree. A rule that we built on such steps called 22 of 50 published cases of selective deposition rightly (44%), where always saying “no selectivity” gets 25."], "members": [{"member": "AcOH [acetic acid]", "r²SCAN+rVV10": -1.87, "rev-vdW-DF2": -1.34, "optB88-vdW": -1.61, "HSE06-D3(BJ)": -1.71}, {"member": "BuPO₃H₂ [butylphosphonic acid]", "r²SCAN+rVV10": -0.5, "rev-vdW-DF2": -0.44, "optB88-vdW": -0.69, "HSE06-D3(BJ)": -0.6}, {"member": "BuSH [butanethiol]", "r²SCAN+rVV10": -0.41, "rev-vdW-DF2": -0.36, "optB88-vdW": -0.55, "HSE06-D3(BJ)": -0.49}, {"member": "EtOH [ethanol]", "r²SCAN+rVV10": -1.01, "rev-vdW-DF2": -0.65, "optB88-vdW": -0.9, "HSE06-D3(BJ)": -1.1}, {"member": "Hacac [acetylacetone (enol)]", "r²SCAN+rVV10": -1.96, "rev-vdW-DF2": -1.54, "optB88-vdW": -1.85, "HSE06-D3(BJ)": -2.16}, {"member": "SiMe₂(NMe₂)₂ [bis(dimethylamino)dimethylsilane]", "r²SCAN+rVV10": -1.91, "rev-vdW-DF2": -1.43, "optB88-vdW": -1.66, "HSE06-D3(BJ)": -2.01}, {"member": "SiMe₃(NMe₂) [(dimethylamino)trimethylsilane]", "r²SCAN+rVV10": -1.72, "rev-vdW-DF2": -1.33, "optB88-vdW": -1.58, "HSE06-D3(BJ)": -1.71}, {"member": "aniline", "r²SCAN+rVV10": -1.39, "rev-vdW-DF2": -0.96, "optB88-vdW": -1.24, "HSE06-D3(BJ)": -1.41}, {"member": "hexyne [3-hexyne]", "r²SCAN+rVV10": -1.43, "rev-vdW-DF2": -0.95, "optB88-vdW": -1.22, "HSE06-D3(BJ)": -1.2}], "agreement": {"margin": 0.1, "all methods": {"on_each_member's_sign": {"agree": 9, "disagree": 0}, "on_each_pair's_order": {"agree": 28, "disagree": 0, "too_close_to_tell": 8}}, "rev-vdW-DF2 against r²SCAN+rVV10": {"on_each_member's_sign": {"agree": 9, "disagree": 0}, "on_each_pair's_order": {"agree": 29, "disagree": 0, "too_close_to_tell": 7}, "mean_difference": 0.356, "mean_absolute_difference_as_percent_of_the_mean_size": 26.2, "mean_absolute_difference_in_changes_between_members_as_percent_of_their_mean_size": 27.7}, "optB88-vdW against r²SCAN+rVV10": {"on_each_member's_sign": {"agree": 9, "disagree": 0}, "on_each_pair's_order": {"agree": 29, "disagree": 0, "too_close_to_tell": 7}, "mean_difference": 0.1, "mean_absolute_difference_as_percent_of_the_mean_size": 12.8, "mean_absolute_difference_in_changes_between_members_as_percent_of_their_mean_size": 25.7}, "HSE06-D3(BJ) against r²SCAN+rVV10": {"on_each_member's_sign": {"agree": 9, "disagree": 0}, "on_each_pair's_order": {"agree": 29, "disagree": 0, "too_close_to_tell": 7}, "mean_difference": -0.0211, "mean_absolute_difference_as_percent_of_the_mean_size": 8.1, "mean_absolute_difference_in_changes_between_members_as_percent_of_their_mean_size": 22.4}}}, {"quantity": "the energy of the fastest reaction's top on the layer with one molecule missing, from the reactants, in eV"}, {"quantity": "the energy of the fastest reaction's top on the full layer, from the reactants, in eV"}]}